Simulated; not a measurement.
{"series": "Paramagnetic pairs with a vacancy of In in bixbyite In₂O₃, at the charge 0", "what_changes": "its partner (a small v is a vacancy)", "about": "These values are gathered from the members' own records, and the series may have further members that aren't given here. A pair of members is compared in the methods that have both. The methods disagree on it if two put it in opposite orders, each by more than any stated margin, and it's otherwise too close to tell if one is within that margin. Signs are counted likewise. A percentage is null where the mean size is within the margin. Agreement between methods doesn't show that they're right.", "quantities": [{"quantity": "the principal hyperfine coupling of ¹¹⁵In, for the shell and along the axis where it's largest in HSE06, in MHz", "methods_and_checks": ["These are calculated by DFT in VASP, in HSE06, a dielectric-dependent PBE0, r²SCAN and PBEsol, all at HSE06's static structure, with no spin–orbit coupling. Even in the hybrids, a small isotropic part can be off by tens of per cent or more for that reason, as each record's tests on radicals show. Each cell has one k-point. For the same spin density a coupling goes as 1/S. Against measured couplings, HSE06's median error in size was 7% for nuclei other than transition-metal guests' own, which passed our check, and 39% for those, which missed it: d³ and d⁵ ions were too small, and the d⁷ and d⁸ ions of Co, Ni and Cu too large."], "members": [{"member": "Ga_In, S = 1/2", "note": "on site 2 of In's 2 kinds (6 O at a mean 2.19 Å in the crystal) and site 2 of In's 2 kinds (6 O at a mean 2.19 Å in the crystal)", "HSE06": -33.4, "DD-PBE0": -32.9, "r²SCAN": -39.7, "PBEsol": -37.8}, {"member": "Mg_In, S = 1", "note": "on site 1 of In's 2 kinds (6 O at a mean 2.18 Å in the crystal) and site 2 of In's 2 kinds (6 O at a mean 2.19 Å in the crystal)", "HSE06": -10.3, "DD-PBE0": -10.2, "r²SCAN": -10.8, "PBEsol": -6.47}, {"member": "N_O, S = 1", "note": "on site 2 of In's 2 kinds (6 O at a mean 2.19 Å in the crystal)", "HSE06": 91.3, "DD-PBE0": 92.8, "r²SCAN": 106.0, "PBEsol": 165.0}, {"member": "v_O, S = 1/2", "note": "on site 2 of In's 2 kinds (6 O at a mean 2.19 Å in the crystal); never the lowest charge", "HSE06": -111.0, "DD-PBE0": -109.0, "r²SCAN": -116.0, "PBEsol": -120.0}], "agreement": {"margin": 1.0, "all methods": {"on_each_member's_sign": {"agree": 4, "disagree": 0}, "on_each_pair's_order": {"agree": 6, "disagree": 0}}, "DD-PBE0 against HSE06": {"on_each_member's_sign": {"agree": 4, "disagree": 0}, "on_each_pair's_order": {"agree": 6, "disagree": 0}, "mean_difference": 1.03, "mean_absolute_difference_as_percent_of_the_mean_size": 1.7, "mean_absolute_difference_in_changes_between_members_as_percent_of_their_mean_size": 1.1}, "r²SCAN against HSE06": {"on_each_member's_sign": {"agree": 4, "disagree": 0}, "on_each_pair's_order": {"agree": 6, "disagree": 0}, "mean_difference": 0.725, "mean_absolute_difference_as_percent_of_the_mean_size": 10.8, "mean_absolute_difference_in_changes_between_members_as_percent_of_their_mean_size": 10.7}, "PBEsol against HSE06": {"on_each_member's_sign": {"agree": 4, "disagree": 0}, "on_each_pair's_order": {"agree": 6, "disagree": 0}, "mean_difference": 16.0, "mean_absolute_difference_as_percent_of_the_mean_size": 37.0, "mean_absolute_difference_in_changes_between_members_as_percent_of_their_mean_size": 40.7}}}, {"quantity": "the principal hyperfine coupling of ¹⁷O, for the shell and along the axis where it's largest in HSE06, in MHz", "methods_and_checks": ["These are calculated by DFT in VASP, in HSE06, a dielectric-dependent PBE0, r²SCAN and PBEsol, all at HSE06's static structure, with no spin–orbit coupling. Even in the hybrids, a small isotropic part can be off by tens of per cent or more for that reason, as each record's tests on radicals show. Each cell has one k-point. For the same spin density a coupling goes as 1/S. Against measured couplings, HSE06's median error in size was 7% for nuclei other than transition-metal guests' own, which passed our check, and 39% for those, which missed it: d³ and d⁵ ions were too small, and the d⁷ and d⁸ ions of Co, Ni and Cu too large."], "members": [{"member": "Ga_In, S = 1/2", "note": "on site 2 of In's 2 kinds (6 O at a mean 2.19 Å in the crystal) and site 2 of In's 2 kinds (6 O at a mean 2.19 Å in the crystal)", "HSE06": -226.0, "DD-PBE0": -223.0, "r²SCAN": -243.0, "PBEsol": -181.0}, {"member": "Mg_In, S = 1", "note": "on site 1 of In's 2 kinds (6 O at a mean 2.18 Å in the crystal) and site 2 of In's 2 kinds (6 O at a mean 2.19 Å in the crystal)", "HSE06": -87.7, "DD-PBE0": -85.3, "PBEsol": -61.9}, {"member": "N_O, S = 1", "note": "on site 2 of In's 2 kinds (6 O at a mean 2.19 Å in the crystal)", "HSE06": -56.6, "DD-PBE0": -55.1, "PBEsol": -39.4}, {"member": "v_O, S = 1/2", "note": "on site 2 of In's 2 kinds (6 O at a mean 2.19 Å in the crystal); never the lowest charge", "HSE06": -315.0, "DD-PBE0": -313.0, "r²SCAN": -336.0, "PBEsol": -208.0}]}]}